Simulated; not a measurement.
{"material": "Pnma Ir₃Si₄(100) on P4/nmm LaOF(001)", "family": "metals on semiconductors and insulators", "design": {"substrate": "LaOF", "film": "Ir3Si4", "fit": 1}, "method": "One abrupt interface between two stoichiometric slabs in vacuum, at 0 K, with the film strained to the substrate. Indices are on the axes of each space group's standard setting. Each crystal was relaxed beforehand in r²SCAN+rVV10 in VASP. The learned potential PET-MAD ranked its faces and endings, and with D3 chose the arrangement, and but for magnetic metals and some other magnets set the film's thinning and inner displacements and each slab's far face, which DFT holds as they are. r²SCAN+rVV10 in our DFT code (PAW, 480 eV, dipole correction) relaxed up to 6 Å on each side of the interface, and the same atoms of each slab alone, for up to three pairs of endings. The values are those of the pair with the highest work of separation less the cost of its two cuts, which is the potential's less what the bare slabs gain in DFT. Band edges are those of the unstrained bulk crystals in HSE06, plus any spin–orbit shift from r²SCAN in VASP, lined up by the atoms' potentials in each slab's middle, and followed to the interface along any field there.", "check_against_measurements": {"summary": "The barriers were compared with published measurements on 249 pairs, whatever face was measured and with a pair's two barriers related by its measured gap, and were 0.45 eV off for electrons and 0.53 for holes (root mean square), with the largest misses on wide gaps. Their differences between two substrates under one metal beat predicting none, though for electrons only narrowly without the gaps of over 5 eV, but those between two metals on one substrate didn't: they were 0.44 eV off against 0.38, though 70% of those measured at 0.2 eV or more had the right sign. The works were compared with those of 62 pairs, mostly from liquid drops on ceramics or glass and then raised by 28% (the median by which the solid metals' calculated surface energies exceed their liquids' measured surface tensions), and were 0.76 J/m² too high on average, most of all on nitrides, SiC and diamond, and their differences were worse than predicting none (1.04 against 0.54 J/m²). The dipole is unchecked. Where two metals' barriers were calculated to differ by 0.65 eV or more, the measured difference was typically a third of that, so a ranking of metals is the calculation's, and may not hold in real contacts. The 25 electron barriers that were calculated at 0.6 eV or less, with 1.5 eV or more for holes, were 0.5 eV too low on average. About a fifth of the library was added after this comparison: most of its magnets, ordered alloys and semimetals, every crystal of over 24 atoms, and those with Pr, Nd or a noble gas. Eleven electron barriers with those metals, seven of them Cr's, were then 0.77 eV off, or 0.43 without Cr on BN, which was 2.2 eV too low. Three more were stopped unfinished.", "properties": {"electron barrier": {"bar": "missed, with an error in a change of substrate of 0.63 eV, against a bar of 0.40 and 1.31 for predicting no change", "least_change_taken_as_resolved": "0.65 eV"}, "hole barrier": {"bar": "missed, with an error in a change of substrate of 0.80 eV, against a bar of 0.40 and 1.71 for predicting no change", "least_change_taken_as_resolved": "0.8 eV"}}, "failed": {"a barrier's change between two metals on one substrate": "an error of 0.44 eV, against a bar of 0.40 and 0.38 for predicting no change", "work of separation": "an error in a change of 1.04 J/m², against a bar of 0.45 and 0.54 for predicting no change"}}, "known_limit": "Against measurements of liquid metals on crystals with a gap, this method's works of separation did worse than predicting no change. They are those of ideal, clean faces, and can be many times the measured ones, above all on diamond, SiC and nitrides.", "warnings": ["Only those faces of Ir₃Si₄ that have small cells were tried, so it may have one of lower energy.", "Nothing tests how far the two crystals would react in time, or whether this interface could be grown. Other faces, endings or oxygen contents can give very different values."], "caution": "Some of these results are doubtful; see the notes after them.", "substrate": {"formula": "LaOF", "space_group": "P4/nmm", "lattice_lengths_A": [4.059, 4.059, 5.797], "face": "(001)", "cells_in_the_ending": 1, "outer_planes_before_relaxing": "F, La at 1.6 Å, O₂ at 2.9 Å (the cut goes through a plane of F₂, and leaves it partly filled, with F)", "on_the_relaxed_bare_face": "each element's outermost atom lies at a depth of 0.0 Å for F, 1.3 Å for La and 2.5 Å for O", "hse06_gap_eV": 6.39, "r2scan_rvv10_gap_without_spin_orbit_coupling_eV": 5.02, "spin_orbit_coupling_included": true, "bare_ionisation_energy_eV": 7.66, "bare_electron_affinity_eV": 1.26}, "film": {"formula": "Ir3Si4", "space_group": "Pnma", "lattice_lengths_A": [18.859, 3.691, 5.79], "face": "(100)", "cells_in_the_ending": 1, "outer_planes_before_relaxing": "Si, Si at 1.0 Å, Ir₂ at 1.6 Å, Si at 2.6 Å", "on_the_relaxed_bare_face": "each element's outermost atom lies at a depth of 0.0 Å for Si and 1.4 Å for Ir", "note": "The lattice lengths are the unstrained crystal's, and the bare levels the strained film's.", "bare_work_function_eV": 4.57}, "fit": "3 cells of Ir₃Si₄(100) on 4 of LaOF(001), with [001] along [110], in 65.9 Å² and 180 atoms; the film is strained by +3.7% and −0.9% in the plane and −0.8% along its normal", "values": {"electron_barrier_eV": 2.38, "hole_barrier_eV": 4.02, "work_of_separation_J_per_m2": 1.24, "shortest_distance_across_A": 1.74, "interface_dipole_eV": 0.93}, "standard_errors": {}, "definitions": {"electron_barrier_eV": "The substrate's conduction edge less the Fermi level.", "hole_barrier_eV": "The Fermi level less the substrate's valence edge.", "work_of_separation_J_per_m2": "The energy to part the interface into two relaxed slabs, with the film still strained.", "shortest_distance_across_A": "The shortest distance between an atom of the substrate and one of the film.", "interface_dipole_eV": "How far joining raises the film's levels against the substrate's, from where a common vacuum level puts them."}, "search": ["the learned potential PET-MAD, with D3's dispersion, relaxed 48 placings of 3 pairs of endings, and has a work of separation of 1.43 J/m² for this one", "LaOF ends, before relaxing and in one cell of its face, in F, La at 1.6 Å, O₂ at 2.9 Å (the cut goes through a plane of F₂, and leaves it partly filled, with F)", "Ir₃Si₄ ends, before relaxing and in one cell of its face, in Si, Si at 1.0 Å, Ir₂ at 1.6 Å, Si at 2.6 Å"], "other_endings": ["in the same DFT with Ir₃Si₄ ending in Si, Ir at 0.3 Å, Ir at 1.5 Å, Si at 1.9 Å, which ranks 0.32 J/m² behind: electron barrier 2.80 eV, hole barrier 3.59 eV, dipole +0.73 eV and work of separation 0.93 J/m², with a bare work function of 4.80 eV for Ir₃Si₄ and Si–F nearest across (its joined cell's furthest atom, of F, moved 2.75 Å; less sure, for a rearranged joined cell)", "in the same DFT with Ir₃Si₄ ending in Si, Ir₂ at 1.0 Å, Si at 1.6 Å, Si at 2.6 Å, which ranks 0.45 J/m² behind: electron barrier 3.14 eV, hole barrier 3.26 eV, dipole +0.53 eV and work of separation 0.83 J/m², with a bare work function of 4.93 eV for Ir₃Si₄ and Si–F nearest across (its joined cell's furthest atom, of F, moved 2.35 Å; less sure, for a rearranged joined cell)"], "bonding": "shortest distance across 1.74 Å (Si–F, the film's atom first); contacts within 1.17 times their covalent radii and 0.7 Å of both atoms' shortest: Si–F 6.1 per nm² at 1.74–1.81 Å, Si–La 6.1 per nm² at 3.06–3.57 Å", "structure": {"cell_A": [[4.059, 4.059, 0.0], [-8.117, 8.117, 0.0], [0.0, 0.0, 56.0]], "symbols": "F La O O La F F La O O La F F La O O La F F La O O La F F La O O La F F La O O La F F La O O La F F La O O La F F La O O La F F La O O La F F La O O La F F La O O La F F La O O La F F La O O La F F La O O La F F La O O La F Si Ir Ir Si Si Si Ir Ir Si Si Ir Ir Si Si Si Ir Ir Si Si Si Ir Ir Si Si Ir Ir Si Si Si Ir Ir Si Si Si Ir Ir Si Si Ir Ir Si Si Si Ir Ir Si Si Si Ir Ir Si Si Ir Ir Si Si Si Ir Ir Si Si Si Ir Ir Si Si Ir Ir Si Si Si Ir Ir Si Si Si Ir Ir Si Si Ir Ir Si Si", "substrate_atoms": 96, "positions_from_the_learned_potential_A": [[-4.03, 4.06, 7.28], [-4.06, 6.08, 8.64], [-4.06, 4.06, 10.04], [-2.03, 6.09, 9.79], [-2.03, 4.06, 11.17], [-4.06, 4.06, 12.84], [-2.03, 6.09, 12.84], [-4.06, 6.09, 14.48], [-4.06, 4.06, 15.73], [-2.03, 6.09, 15.73], [-2.03, 4.06, 16.99], [-4.06, 4.06, 18.63], [-2.03, 6.09, 18.63], [-4.06, 6.09, 20.28], [-4.06, 4.06, 21.53], [-2.03, 6.09, 21.53], [-2.03, 4.06, 22.79], [-4.06, 4.06, 24.43], [-2.03, 6.09, 24.43], [-4.06, 6.11, 26.05], [-4.02, 4.11, 27.33], [-1.98, 6.12, 27.29], [-1.95, 4.15, 28.57], [0.43, 7.41, 30.15], [-4.03, 8.12, 7.28], [-4.06, 10.14, 8.64], [-4.06, 8.12, 10.04], [-2.03, 10.15, 9.79], [-2.03, 8.12, 11.17], [-4.06, 8.12, 12.84], [-2.03, 10.15, 12.84], [-4.06, 10.15, 14.48], [-4.06, 8.12, 15.73], [-2.03, 10.15, 15.73], [-2.03, 8.12, 16.99], [-4.06, 8.12, 18.63], [-2.03, 10.15, 18.63], [-4.06, 10.15, 20.28], [-4.06, 8.12, 21.53], [-2.03, 10.15, 21.53], [-2.03, 8.12, 22.79], [-4.06, 8.12, 24.43], [-2.03, 10.15, 24.43], [-4.08, 10.12, 26.05], [-4.08, 8.1, 27.39], [-6.11, 6.12, 27.29], [-2.0, 8.13, 28.5], [-5.69, 6.0, 30.09], [-8.09, 8.12, 7.28], [-0.0, 2.02, 8.64], [-0.0, 0.0, 10.04], [-6.09, 10.15, 9.79], [-6.09, 8.12, 11.17], [0.0, 0.0, 12.84], [2.03, 2.03, 12.84], [0.0, 2.03, 14.48], [0.0, 0.0, 15.73], [2.03, 2.03, 15.73], [-6.09, 8.12, 16.99], [0.0, 0.0, 18.63], [2.03, 2.03, 18.63], [0.0, 2.03, 20.28], [0.0, 0.0, 21.53], [2.03, 2.03, 21.53], [-6.09, 8.12, 22.79], [0.0, 0.0, 24.43], [2.03, 2.03, 24.43], [-0.02, 2.01, 26.05], [-4.07, 12.13, 27.31], [1.98, 1.98, 27.33], [-6.17, 8.07, 28.58], [-4.59, 9.98, 29.71], [0.03, 4.06, 7.28], [-0.0, 6.08, 8.64], [-0.0, 4.06, 10.04], [2.03, 6.09, 9.79], [2.02, 4.06, 11.17], [0.0, 4.06, 12.84], [-2.03, 2.03, 12.84], [-0.0, 6.09, 14.48], [0.0, 4.06, 15.73], [-2.03, 2.03, 15.73], [2.03, 4.06, 16.99], [0.0, 4.06, 18.63], [-2.03, 2.03, 18.63], [-0.0, 6.09, 20.28], [0.0, 4.06, 21.53], [-2.03, 2.03, 21.53], [2.03, 4.06, 22.79], [0.0, 4.06, 24.43], [-2.03, 2.03, 24.43], [0.04, 6.12, 26.05], [0.02, 4.07, 27.28], [-2.01, 2.04, 27.4], [2.0, 4.01, 28.53], [-0.27, 0.8, 30.04], [-4.43, 4.78, 48.72], [-2.66, 9.25, 48.42], [-3.01, 6.2, 47.38], [-5.38, 6.54, 47.06], [-3.22, 8.7, 46.26], [-3.73, 5.49, 45.28], [-5.94, 5.97, 44.72], [-2.11, 7.11, 44.69], [-4.32, 7.59, 43.71], [-0.94, 8.27, 42.92], [-5.5, 6.43, 41.93], [-2.53, 6.64, 41.89], [-3.03, 8.86, 41.33], [-3.85, 5.36, 40.34], [-2.0, 7.21, 39.56], [-2.24, 9.68, 39.23], [-3.37, 5.86, 38.04], [-3.61, 8.32, 37.71], [-5.81, 6.11, 36.93], [-2.58, 6.66, 35.92], [-3.07, 8.88, 35.37], [-4.21, 5.02, 35.44], [-4.67, 7.26, 34.33], [-1.22, 7.95, 33.54], [-3.39, 8.42, 32.54], [-3.67, 5.51, 32.74], [-5.82, 6.01, 31.88], [-2.49, 6.57, 31.08], [-1.73, 2.07, 48.72], [0.04, 6.55, 48.42], [-0.31, 3.49, 47.38], [-2.67, 3.84, 47.06], [-0.51, 5.99, 46.26], [-1.02, 2.78, 45.28], [-3.24, 3.27, 44.72], [0.6, 4.4, 44.69], [-1.62, 4.89, 43.71], [1.77, 5.56, 42.92], [-2.8, 3.72, 41.93], [0.17, 3.94, 41.89], [-0.32, 6.15, 41.33], [-1.14, 2.65, 40.34], [0.7, 4.51, 39.56], [0.46, 6.97, 39.23], [-0.66, 3.15, 38.04], [-0.9, 5.61, 37.71], [-3.11, 3.4, 36.93], [0.15, 3.94, 35.92], [-0.36, 6.15, 35.41], [-1.47, 2.31, 35.38], [-1.98, 4.52, 34.42], [1.45, 5.3, 33.5], [-0.79, 5.73, 32.66], [-1.05, 2.87, 32.61], [-3.29, 3.3, 31.89], [0.16, 4.13, 31.07], [-7.14, 7.48, 48.72], [2.75, 3.84, 48.42], [-5.72, 8.9, 47.38], [0.04, 1.13, 47.06], [2.19, 3.29, 46.26], [-6.43, 8.19, 45.28], [-0.53, 0.56, 44.72], [-4.81, 9.81, 44.69], [1.09, 2.18, 43.71], [-3.65, 10.97, 42.92], [-0.09, 1.01, 41.93], [-5.24, 9.35, 41.89], [2.38, 3.45, 41.33], [-6.55, 8.06, 40.34], [-4.71, 9.92, 39.56], [3.17, 4.27, 39.23], [-6.07, 8.56, 38.04], [1.8, 2.91, 37.71], [-0.4, 0.7, 36.93], [-5.28, 9.37, 35.91], [2.36, 3.46, 35.35], [-6.88, 7.76, 35.33], [0.74, 1.86, 34.28], [-3.93, 10.7, 33.51], [1.94, 3.12, 32.5], [-6.38, 8.23, 32.52], [-0.46, 0.71, 31.83], [-4.95, 9.64, 31.36]], "relaxed_positions_A": [[-4.03, 4.06, 7.28], [-4.06, 6.08, 8.64], [-4.06, 4.06, 10.04], [-2.03, 6.09, 9.79], [-2.03, 4.06, 11.17], [-4.06, 4.06, 12.84], [-2.03, 6.09, 12.84], [-4.06, 6.09, 14.48], [-4.06, 4.06, 15.73], [-2.03, 6.09, 15.73], [-2.03, 4.06, 16.99], [-4.06, 4.06, 18.63], [-2.03, 6.09, 18.63], [-4.06, 6.09, 20.28], [-4.06, 4.06, 21.53], [-2.03, 6.09, 21.53], [-2.03, 4.06, 22.79], [-4.06, 4.06, 24.43], [-2.03, 6.09, 24.43], [-4.02, 6.1, 26.08], [-3.99, 4.11, 27.32], [-1.95, 6.12, 27.32], [-1.92, 4.15, 28.61], [0.33, 7.5, 30.12], [-4.03, 8.12, 7.28], [-4.06, 10.14, 8.64], [-4.06, 8.12, 10.04], [-2.03, 10.15, 9.79], [-2.03, 8.12, 11.17], [-4.06, 8.12, 12.84], [-2.03, 10.15, 12.84], [-4.06, 10.15, 14.48], [-4.06, 8.12, 15.73], [-2.03, 10.15, 15.73], [-2.03, 8.12, 16.99], [-4.06, 8.12, 18.63], [-2.03, 10.15, 18.63], [-4.06, 10.15, 20.28], [-4.06, 8.12, 21.53], [-2.03, 10.15, 21.53], [-2.03, 8.12, 22.79], [-4.06, 8.12, 24.43], [-2.03, 10.15, 24.43], [-4.07, 10.11, 26.07], [-4.05, 8.1, 27.39], [-6.09, 6.11, 27.28], [-1.95, 8.14, 28.53], [-5.8, 6.04, 30.11], [-8.09, 8.12, 7.28], [-0.0, 2.02, 8.64], [-0.0, 0.0, 10.04], [-6.09, 10.15, 9.79], [-6.09, 8.12, 11.17], [0.0, 0.0, 12.84], [2.03, 2.03, 12.84], [0.0, 2.03, 14.48], [0.0, 0.0, 15.73], [2.03, 2.03, 15.73], [-6.09, 8.12, 16.99], [0.0, 0.0, 18.63], [2.03, 2.03, 18.63], [0.0, 2.03, 20.28], [0.0, 0.0, 21.53], [2.03, 2.03, 21.53], [-6.09, 8.12, 22.79], [0.0, 0.0, 24.43], [2.03, 2.03, 24.43], [-0.01, 2.01, 26.08], [-4.06, 12.12, 27.3], [1.98, 1.97, 27.32], [-6.15, 8.06, 28.58], [-4.69, 9.93, 29.7], [0.03, 4.06, 7.28], [-0.0, 6.08, 8.64], [-0.0, 4.06, 10.04], [2.03, 6.09, 9.79], [2.02, 4.06, 11.17], [0.0, 4.06, 12.84], [-2.03, 2.03, 12.84], [0.0, 6.09, 14.48], [0.0, 4.06, 15.73], [-2.03, 2.03, 15.73], [2.03, 4.06, 16.99], [0.0, 4.06, 18.63], [-2.03, 2.03, 18.63], [0.0, 6.09, 20.28], [0.0, 4.06, 21.53], [-2.03, 2.03, 21.53], [2.03, 4.06, 22.79], [0.0, 4.06, 24.43], [-2.03, 2.03, 24.43], [0.06, 6.11, 26.08], [0.03, 4.06, 27.28], [-2.0, 2.03, 27.43], [2.01, 3.99, 28.56], [-0.24, 0.79, 30.03], [-4.47, 4.79, 48.75], [-2.7, 9.27, 48.45], [-3.05, 6.21, 47.42], [-5.41, 6.56, 47.09], [-3.25, 8.71, 46.29], [-3.76, 5.5, 45.32], [-5.98, 5.98, 44.75], [-2.14, 7.12, 44.72], [-4.36, 7.61, 43.74], [-0.97, 8.28, 42.95], [-5.54, 6.44, 41.96], [-2.57, 6.66, 41.93], [-3.06, 8.87, 41.37], [-3.88, 5.37, 40.38], [-2.04, 7.22, 39.59], [-2.28, 9.69, 39.26], [-3.4, 5.87, 38.07], [-3.64, 8.33, 37.75], [-5.85, 6.12, 36.96], [-2.6, 6.67, 35.95], [-3.1, 8.88, 35.41], [-4.22, 5.04, 35.46], [-4.7, 7.28, 34.38], [-1.27, 7.97, 33.6], [-3.44, 8.46, 32.58], [-3.78, 5.51, 32.76], [-5.91, 6.04, 31.89], [-2.63, 6.61, 31.09], [-1.76, 2.08, 48.75], [0.01, 6.56, 48.45], [-0.34, 3.5, 47.42], [-2.7, 3.85, 47.09], [-0.55, 6.0, 46.29], [-1.05, 2.79, 45.32], [-3.27, 3.28, 44.75], [0.57, 4.41, 44.72], [-1.65, 4.9, 43.74], [1.73, 5.57, 42.95], [-2.83, 3.73, 41.96], [0.14, 3.95, 41.93], [-0.36, 6.16, 41.37], [-1.18, 2.66, 40.38], [0.67, 4.52, 39.59], [0.43, 6.99, 39.26], [-0.69, 3.16, 38.07], [-0.94, 5.63, 37.75], [-3.14, 3.41, 36.96], [0.12, 3.95, 35.94], [-0.39, 6.15, 35.42], [-1.5, 2.34, 35.37], [-2.0, 4.55, 34.41], [1.38, 5.33, 33.52], [-0.87, 5.77, 32.61], [-1.13, 2.86, 32.58], [-3.36, 3.33, 31.86], [0.16, 4.14, 31.09], [-7.17, 7.5, 48.75], [2.72, 3.85, 48.45], [-5.75, 8.91, 47.42], [0.0, 1.14, 47.09], [2.16, 3.3, 46.29], [-6.47, 8.2, 45.32], [-0.57, 0.57, 44.75], [-4.85, 9.82, 44.72], [1.05, 2.19, 43.74], [-3.68, 10.99, 42.95], [-0.12, 1.03, 41.96], [-5.27, 9.36, 41.93], [2.35, 3.46, 41.37], [-6.59, 8.07, 40.38], [-4.74, 9.93, 39.59], [3.13, 4.28, 39.26], [-6.11, 8.58, 38.07], [1.77, 2.92, 37.75], [-0.44, 0.71, 36.96], [-5.31, 9.39, 35.95], [2.33, 3.46, 35.39], [-6.91, 7.78, 35.38], [0.72, 1.9, 34.31], [-3.97, 10.72, 33.56], [1.92, 3.16, 32.53], [-6.46, 8.24, 32.58], [-0.49, 0.72, 31.82], [-5.05, 9.61, 31.37]], "largest_force_eV_per_A": 0.024}, "notes_on_the_results": {"warnings": ["LaOF's bare levels, and so the dipole, are those of its partly filled plane, and may be far from a real surface's. So may the line-up, where the crystals hardly bond.", "The joined cell has rearranged, moving an atom of F in LaOF by 3.1 Å, and another search could end elsewhere."]}, "run_times": ["structure search with the learned potential PET-MAD and D3 (180 atoms): 652 s on 16 vCPUs (AMD EPYC).", "r²SCAN+rVV10 potentials and edges of a bulk crystal in our DFT code (6 atoms): 4 s on 16 vCPUs (AMD EPYC).", "HSE06 band edges of a bulk crystal in our DFT code (6 atoms): 8 s on 16 vCPUs (AMD EPYC).", "r²SCAN+rVV10 relaxation of a slab in our DFT code, 7 runs (84 to 180 atoms): 77 to 1,052 s each on 16 vCPUs (Intel Xeon).", "r²SCAN+rVV10 single point of a slab in our DFT code, 3 runs (180 atoms): 251 to 301 s each on 60 vCPUs (AMD EPYC, Intel Xeon).", "r²SCAN+rVV10 single point of a slab in our DFT code, 4 runs (84 to 96 atoms): 126 to 238 s each on 16 vCPUs (Intel Xeon)."]}